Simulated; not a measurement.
{"property": "nucleation of a metal on a surface: a small cluster, flat against heaped", "metal": "Zn", "atoms": 5, "substrate": "bare Si(100), with buckled dimers (p(2×2))", "series": ["Zn clusters on bare Si(100), with buckled dimers (p(2×2)), by the number of atoms", "Clusters of 5 atoms on bare Si(100), with buckled dimers (p(2×2)), by the metal", "Clusters of 5 Zn atoms, by the substrate"], "slab": "The slab was cut from the bulk crystal, with 7 atomic layers and an H-capped back. The lowest 2 layers and their H are held. Its cell has 72 atoms. The p(2×2) buckling stands in for the real face's closely related c(4×2).", "method": "Plane-wave PAW DFT, with a dipole correction, a 2×2 k-mesh shifted off Γ and 0.03 eV of Gaussian smearing, from which the energies are extrapolated to none. r²SCAN+rVV10 (cutoff 510 eV) chose the structures. PBEsol (510 eV) and rev-vdW-DF2 (510 eV) relaxed those again wherever they give a value, with no wider search. All are on r²SCAN+rVV10's lattice. In the DFT code each final energy had a search for lower electronic states with collinear spins, which doesn't try every magnetic order. There is no spin–orbit, zero-point or thermal term, and no vibrations were calculated. The free atom is in each method's lowest state, which needn't be the real atom's.", "search": "The learned potentials PET-MAD-S v1.6.0 and PET-OMat-S v1.0.0 (with D3) and a third one relaxed 490 random, grown and altered starts, and any that split or came within 4.3 Å of its periodic image was dropped. r²SCAN+rVV10 at 450 eV on a 1×1 k-mesh shifted off Γ began to relax 23 of their low structures, and went on with 5, of which 3 had the full settings. A potential also chose some of the relaxations' steps, but every structure here ends on DFT's own forces (at most 0.06 eV/Å, or 0.08 in the other relaxed methods).", "definitions": "A cluster is heaped if an atom sits on top of others, or stands over 1.2 Å above one and clearly further from the slab, so an upright one counts. Any other is called flat, and can be tilted, puckered or even three-dimensional. Either may be a saddle. One under which a bond of the slab has parted counts apart, as reacted. Reactions, alloying and defects weren't searched for. But for their difference, the energies are of the lower of flat and heaped, and a positive binding is a gain.", "known_errors": "This method missed our own marks against measurements. In r²SCAN+rVV10, dimers' binding on metals had a median error of 47% (0.09 eV; always guessing the measured median gives 34%), too strong in 6 of 14, with the right sign in 10 of 11 changes over 0.1 eV. Lone atoms' binding, nearly all on metals, had a median error of 26% (0.53 eV; always guessing the measured median gives 15%), too strong in 21 of 26, with the right sign in 48 of 62 changes over 0.1 eV. Whether the flat cluster of six is the lower gave the observed wetting in 50 of 59 pairs, and wrongly said 'wets' in 9 and 'does not wet' in 0, while guessing that metals alone are wetted gets 50. No nitride, silica or passivated face was among these. A search of twice the effort from another seed, on 25 random pairs of this sort, ended over 0.1 eV lower for 8 of 129 structures and as much higher for 1 (by at most 1.2 eV, or 11% of that one's binding against free atoms). It found 6 forms that the first hadn't, and missed 3. With a denser mesh (and a metal one layer thicker) or a wider sheet, the binding per atom of 12 clusters of four against free atoms moved by at most 0.09 eV (2%). Heaped less flat moved by at most 0.11 eV (10% of its mean size), but for one case whose new search missed the lowest heap, by 2.0 eV.", "doubts": ["Some of these results are doubtful; see the notes after them."], "energies_eV": {"heaped less flat, for the whole cluster (positive if flat is lower)": {"r²SCAN+rVV10": 0.82, "PBEsol": 0.73, "rev-vdW-DF2": 0.52}, "binding per atom, against lone adatoms": {"r²SCAN+rVV10": 0.27, "PBEsol": 0.2, "rev-vdW-DF2": 0.12}, "binding of the last atom, against a lone adatom": {"r²SCAN+rVV10": 0.66, "PBEsol": 0.55, "rev-vdW-DF2": 0.42}, "energy per atom over the bulk metal": {"r²SCAN+rVV10": -0.09, "PBEsol": 0.0, "rev-vdW-DF2": -0.09}, "binding per atom, against free atoms": {"r²SCAN+rVV10": 1.78, "PBEsol": 1.58, "rev-vdW-DF2": 1.19}, "binding against two clusters, of 3 and 2 atoms": {"r²SCAN+rVV10": 0.59, "PBEsol": 0.62, "rev-vdW-DF2": 0.55}}, "agreement_on_the_sign": {"heaped less flat, for the whole cluster (positive if flat is lower)": "all 3 methods agree", "binding per atom, against lone adatoms": "all 3 methods agree"}, "structures_in_r²SCAN+rVV10": {"surface_cell_ang": [[10.87, 0.0], [0.0, 10.87]], "flat": {"shape": "planar", "raised_atoms": 0, "distances_between_neighbours_ang": [2.51, 2.51, 2.54, 2.55, 2.63, 2.63], "each_atom's_nearest_in_the_slab_ang": ["Si 2.49", "Si 2.36", "Si 2.43, Si 2.59, Si 2.65", "Si 2.43, Si 2.59, Si 2.65", "Si 2.36"], "heights_over_the_clean_slab's_highest_atom_but_H_ang": [1.0, 1.0, 0.93, 0.93, 1.0], "largest_move_of_a_slab_atom_but_H_ang": 0.68, "bader_charge_e": 0.88, "atoms'_Hirshfeld_moments_muB": [0.0, 0.0, 0.0, 0.0, 0.0], "moment_of_the_cell_muB": 2.0, "highest_filled_and_lowest_empty_level_on_the_mesh_from_the_vacuum_eV": [-4.46, -3.69], "binding_within_the_cluster_lifted_off_and_frozen_eV": 0.95, "binding_of_that_frozen_cluster_to_the_slab_eV": 7.94, "distance_to_its_periodic_image_ang": 6.2, "atoms_from_its_middle_ang": ["Zn 0.30 -0.30 0.03", "Zn 2.53 0.93 0.02", "Zn 0.43 2.32 -0.04", "Zn -2.32 -0.43 -0.04", "Zn -0.94 -2.53 0.03"], "nearest_slab_atoms_ang": ["Si -0.82 -4.57 -1.16", "Si 4.57 0.83 -1.16", "Si -4.48 -0.81 -1.10", "Si 0.81 4.48 -1.10", "Si 1.81 -1.81 -1.25", "Si -1.83 1.84 -1.19", "Si -0.09 2.81 -2.59", "Si -2.80 0.09 -2.59", "Si 2.83 -0.09 -2.57", "Si 0.09 -2.83 -2.57"]}, "heaped": {"shape": "three-dimensional", "raised_atoms": 1, "distances_between_neighbours_ang": [2.47, 2.52, 2.52, 2.53, 2.69, 2.7], "each_atom's_nearest_in_the_slab_ang": ["Si 2.37", "Si 2.44, Si 2.45, Si 2.75", "Si 2.37", "Si 3.19, Si 3.20", "Si 2.42, Si 2.42"], "heights_over_the_clean_slab's_highest_atom_but_H_ang": [1.11, 1.01, 1.11, 2.21, 1.3], "largest_move_of_a_slab_atom_but_H_ang": 0.67, "bader_charge_e": 0.68, "atoms'_Hirshfeld_moments_muB": [0.0, 0.0, 0.0, 0.0, 0.0], "moment_of_the_cell_muB": 0.0, "highest_filled_and_lowest_empty_level_on_the_mesh_from_the_vacuum_eV": [-4.44, -3.53], "binding_within_the_cluster_lifted_off_and_frozen_eV": 0.87, "binding_of_that_frozen_cluster_to_the_slab_eV": 7.2, "distance_to_its_periodic_image_ang": 7.2, "atoms_from_its_middle_ang": ["Zn 0.25 1.49 -0.24", "Zn -2.18 2.18 -0.34", "Zn -1.50 -0.25 -0.24", "Zn 0.88 -0.87 0.86", "Zn 2.55 -2.55 -0.05"], "nearest_slab_atoms_ang": ["Si 2.00 0.74 -1.66", "Si -0.74 -2.00 -1.66", "Si 1.01 -3.68 -1.53", "Si 3.68 -1.01 -1.53", "Si -1.70 4.26 -1.53", "Si -4.26 1.70 -1.53", "Si -2.64 2.64 -3.01", "Si 2.74 -2.75 -2.90", "Si 0.24 -0.24 -2.94"]}}, "lone_adatom": {"binding_against_the_free_atom_eV": {"r²SCAN+rVV10": 1.51, "PBEsol": 1.39, "rev-vdW-DF2": 1.07}, "in_r²SCAN+rVV10": {"each_atom's_nearest_in_the_slab_ang": ["Si 2.38, Si 2.44"], "heights_over_the_clean_slab's_highest_atom_but_H_ang": [1.2], "largest_move_of_a_slab_atom_but_H_ang": 0.47, "bader_charge_e": 0.23, "atoms'_Hirshfeld_moments_muB": [0.0], "moment_of_the_cell_muB": 0.0, "highest_filled_and_lowest_empty_level_on_the_mesh_from_the_vacuum_eV": [-4.99, -4.51]}}, "free_atom's_unpaired_electrons": {"r²SCAN+rVV10": 0.0, "PBEsol": 0.0, "rev-vdW-DF2": 0.0, "HSE06+D3(BJ)": 0.0}, "bulk_metal_cohesive_energy_eV": {"r²SCAN+rVV10": 1.69, "PBEsol": 1.58, "rev-vdW-DF2": 1.1}, "clean_slab_in_r²SCAN+rVV10": {"band_edges_from_the_vacuum_on_a_2x2_mesh_through_Gamma_eV": [-5.36, -4.98]}, "other_runs": "Those of the lone adatom, the clean slab and the other references are in this pair's record of two atoms, and each smaller cluster's in its own.", "notes_on_the_results": {"doubts": ["The program questioned the state or energy of the lone adatom in HSE06+D3(BJ) (dispersion_reference_change), the flat cluster of 4 in HSE06+D3(BJ) (dispersion_reference_change), the heaped cluster of 4 in HSE06+D3(BJ) (dispersion_reference_change) and the clean slab in HSE06+D3(BJ) (dispersion_reference_change)."]}, "run_times": ["relaxations with a learned potential, and not DFT, 5 runs (77 atoms): 1 to 20 s each on one shared H100.", "search for a cluster's structures on the learned potential PET-MAD-S v1.6.0 (77 atoms): 413 s on 8 vCPUs (Intel Xeon).", "search for a cluster's structures on the learned potential PET-OMat-S v1.0.0 (77 atoms): 331 s on 8 vCPUs (AMD EPYC).", "r²SCAN+rVV10 points of a first look at a cluster, in the DFT code, 12 runs (77 atoms): 10 to 12 s each on one H100.", "r²SCAN+rVV10 points of a first look at a cluster (first steps chosen on PET-MAD-S v1.6.0, corrected to them), in the DFT code, 6 runs (77 atoms): 18 to 21 s each on one H100.", "r²SCAN+rVV10 points of a first look at a cluster (first steps chosen on PET-OMat-S v1.0.0, corrected to them), in the DFT code, 5 runs (77 atoms): 16 to 19 s each on one H100.", "r²SCAN+rVV10 points that relax a cluster (first steps chosen on PET-MAD-S v1.6.0, corrected to them), in the DFT code (77 atoms): 36 s on one H100.", "r²SCAN+rVV10 points that relax a cluster, in the DFT code, 3 runs (77 atoms): 10 to 12 s each on one H100.", "r²SCAN+rVV10 points that relax a cluster (first steps chosen on PET-OMat-S v1.0.0, corrected to them), in the DFT code (77 atoms): 16 s on one H100.", "r²SCAN+rVV10 points that relax a cluster, with the search for lower states (first steps chosen on PET-MAD-S v1.6.0, corrected to them), in the DFT code (77 atoms): 37 s on one H100.", "r²SCAN+rVV10 points that relax a cluster, with the search for lower states, in the DFT code, 2 runs (77 atoms): 19 to 20 s each on one H100.", "PBEsol points that relax a cluster, with the search for lower states (first steps chosen on PET-MAD-S v1.6.0, corrected to them), in the DFT code (77 atoms): 29 s on one H100.", "rev-vdW-DF2 points that relax a cluster, with the search for lower states (first steps chosen on PET-MAD-S v1.6.0, corrected to them), in the DFT code (77 atoms): 33 s on one H100.", "r²SCAN+rVV10 single points of a cluster lifted off its slab, with the search for lower states, in the DFT code, 2 runs (5 atoms): 10 s each on one H100.", "PBEsol points that relax a cluster, with the search for lower states, in the DFT code (77 atoms): 15 s on one H100.", "rev-vdW-DF2 points that relax a cluster, with the search for lower states, in the DFT code (77 atoms): 27 s on one H100."]}